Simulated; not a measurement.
{"formula": "K4Sr2SnP4", "space_group": "Cc", "property": "band gap", "method": {"name": "HSE06, without phonons or spin–orbit coupling, but for the values that name the coupling", "program": "dft", "known_error": "In our tests on 150 semiconductors to which it gave 1 to 4 eV, HSE06 missed the measured gap by 0.3 eV on average, and was up to about 1 eV too narrow in ionic ones."}, "notes": ["The change that spin–orbit coupling makes to the gap is from HSE06 made self-consistent with it."], "values": {"band_gap_eV": 1.58, "gap_type": "direct", "valence_top_at": "Γ", "conduction_bottom_at": "Γ", "least_direct_gap_eV": 1.58, "band_gap_with_spin_orbit_eV": 1.57, "least_direct_gap_with_spin_orbit_eV": 1.57}, "structure": {"cell": {"a": 10.172, "b": 17.504, "c": 7.516, "beta": 93.62}, "sites": [["K", "4a", 0, 0.0716, 0], ["K", "4a", 0.0144, 0.2649, 0.8516], ["K", "4a", 0.0907, 0.4269, 0.5687], ["K", "4a", 0.297, 0.3541, 0.0408], ["Sr", "4a", 0.097, 0.233, 0.3435], ["Sr", "4a", 0.3037, 0.0254, 0.3562], ["Sn", "4a", 0.2995, 0.1654, 0.7382], ["P", "4a", 0.0043, 0.4055, 0.152], ["P", "4a", 0.1014, 0.0942, 0.5967], ["P", "4a", 0.2896, 0.1575, 0.0773], ["P", "4a", 0.3064, 0.3008, 0.6288]], "relaxed_in": "r²SCAN+rVV10", "starting_structure": "a guess, made by putting other elements into another crystal's structure, and relaxing or resizing it with learned potentials"}, "ground_state": {"method": "r²SCAN+rVV10", "program": "dft", "energy_above_hull_meV_per_atom": 0, "band_gap_eV": 1.12, "band_gap_with_spin_orbit_eV": 1.12, "magnetic_order": "none"}, "run_times": {"this_property": ["HSE06 single point with band energies (22 atoms, 24 k-points, bands at 4 k-points): 60 s on 32 vCPUs (Intel Xeon).", "HSE06 single point (22 atoms, 6 k-points): 27 s on 16 vCPUs (Intel Xeon).", "HSE06+SOC single point (22 atoms, 6 k-points): 2.8 min on 16 vCPUs (Intel Xeon).", "Together these used 84 vCPU-minutes."]}}